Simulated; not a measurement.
{"property": "nucleation of a metal on a surface: a small cluster, flat against heaped", "metal": "Pd", "atoms": 4, "substrate": "bare RuO₂(110)", "series": ["Pd clusters on bare RuO₂(110), by the number of atoms", "Clusters of 4 atoms on bare RuO₂(110), by the metal", "Clusters of 4 Pd atoms, by the substrate"], "slab": "The slab was cut from the bulk crystal, with 3 trilayers. The lowest is held at the bulk's places. Its cell has 108 atoms. This slab's lowest state is magnetic in r²SCAN+rVV10, and more weakly so in RPBE, which wasn't checked against a measurement.", "method": "Plane-wave PAW DFT, with a dipole correction, a 3×3 k-mesh and 0.15 eV of Gaussian smearing, from which the energies are extrapolated to none. PBEsol (cutoff 510 eV) chose the structures. r²SCAN+rVV10 (570 eV) and RPBE (510 eV) relaxed those again wherever they give a value, with no wider search. All are on r²SCAN+rVV10's lattice. In the DFT code each final energy had a search for lower electronic states with collinear spins, which doesn't try every magnetic order. There is no spin–orbit, zero-point or thermal term, and no vibrations were calculated. The free atom is in each method's lowest state, which needn't be the real atom's.", "search": "The learned potentials PET-MAD-S v1.6.0 and PET-OMat-S v1.0.0 (with D3) and a third one relaxed 450 random, grown and altered starts, and any that split or came within 4.3 Å of its periodic image was dropped. PBEsol at 450 eV on a 2×2 k-mesh shifted off Γ began to relax 12 of their low structures, and went on with 4, of which 3 had the full settings. A potential also chose some of the relaxations' steps, but every structure here ends on DFT's own forces (at most 0.06 eV/Å, or 0.08 in the other relaxed methods).", "definitions": "A cluster is heaped if an atom sits on top of others, or stands over 1.2 Å above one and clearly further from the slab, so an upright one counts. Any other is called flat, and can be tilted, puckered or even three-dimensional. Either may be a saddle. One under which a bond of the slab has parted counts apart, as reacted. Reactions, alloying and defects weren't searched for. But for their difference, the energies are of the lower of flat and heaped, and a positive binding is a gain.", "known_errors": "This method missed our own marks against measurements. In r²SCAN+rVV10, dimers' binding on metals had a median error of 47% (0.09 eV; always guessing the measured median gives 34%), too strong in 6 of 14, with the right sign in 10 of 11 changes over 0.1 eV. Lone atoms' binding, nearly all on metals, had a median error of 26% (0.53 eV; always guessing the measured median gives 15%), too strong in 21 of 26, with the right sign in 48 of 62 changes over 0.1 eV. Whether the flat cluster of six is the lower gave the observed wetting in 50 of 59 pairs, and wrongly said 'wets' in 9 and 'does not wet' in 0, while guessing that metals alone are wetted gets 50. No nitride, silica or passivated face was among these. A search of twice the effort from another seed, on 25 random pairs of this sort, ended over 0.1 eV lower for 8 of 129 structures and as much higher for 1 (by at most 1.2 eV, or 11% of that one's binding against free atoms). It found 6 forms that the first hadn't, and missed 3. With a denser mesh (and a metal one layer thicker) or a wider sheet, the binding per atom of 12 clusters of four against free atoms moved by at most 0.09 eV (2%). Heaped less flat moved by at most 0.11 eV (10% of its mean size), but for one case whose new search missed the lowest heap, by 2.0 eV.", "doubts": ["Bulk Pd is magnetic in r²SCAN+rVV10 and RPBE, which the real metal isn't.", "Some of these results are doubtful; see the notes after them."], "energies_eV": {"heaped less flat, for the whole cluster (positive if flat is lower)": {"PBEsol": 0.55, "r²SCAN+rVV10": 0.37, "RPBE": 0.11}, "binding per atom, against lone adatoms": {"PBEsol": 0.82, "r²SCAN+rVV10": 0.7, "RPBE": 0.51}, "binding of the last atom, against a lone adatom": {"PBEsol": 1.54, "r²SCAN+rVV10": 1.16, "RPBE": 1.03}, "energy per atom over the bulk metal": {"PBEsol": 1.12, "r²SCAN+rVV10": 1.13, "RPBE": 0.96}, "binding per atom, against free atoms": {"PBEsol": 3.33, "r²SCAN+rVV10": 3.31, "RPBE": 2.13}, "binding against two clusters, of 2 and 2 atoms": {"PBEsol": 1.88, "r²SCAN+rVV10": 1.6, "RPBE": 1.17}}, "agreement_on_the_sign": {"heaped less flat, for the whole cluster (positive if flat is lower)": "all 3 methods agree", "binding per atom, against lone adatoms": "all 3 methods agree"}, "structures_in_PBEsol": {"surface_cell_ang": [[11.25, 0.0], [-4.16, 10.45]], "flat": {"shape": "planar", "raised_atoms": 0, "distances_between_neighbours_ang": [2.51, 2.51, 2.52, 2.52], "each_atom's_nearest_in_the_slab_ang": ["O 2.06", "O 2.06", "O 2.06", "O 2.06"], "heights_over_the_clean_slab's_highest_atom_but_H_ang": [1.11, 1.11, 1.11, 1.11], "largest_move_of_a_slab_atom_but_H_ang": 0.24, "bader_charge_e": 0.88, "atoms'_Hirshfeld_moments_muB": [0.0, 0.0, 0.0, 0.0], "moment_of_the_cell_muB": 3.2, "work_function_eV": 4.94, "binding_within_the_cluster_lifted_off_and_frozen_eV": 6.83, "binding_of_that_frozen_cluster_to_the_slab_eV": 6.48, "distance_to_its_periodic_image_ang": 7.8, "atoms_from_its_middle_ang": ["Pd -1.75 -0.33 0.00", "Pd 1.75 0.33 0.00", "Pd -0.34 1.75 0.00", "Pd 0.34 -1.75 0.00"], "nearest_slab_atoms_ang": ["O 0.42 3.37 -1.02", "O -2.97 -1.64 -1.02", "O -0.42 -3.37 -1.02", "O 2.97 1.64 -1.02", "Ru 1.26 -0.85 -2.32", "Ru -1.26 0.85 -2.32", "O -0.70 -1.03 -2.49", "O 0.70 1.03 -2.49", "O -1.92 2.73 -2.24", "O 1.92 -2.73 -2.24", "O 3.25 -0.77 -2.24", "O -3.25 0.77 -2.24", "Ru -1.78 -2.62 -2.27", "Ru 1.78 2.62 -2.27"]}, "heaped": {"shape": "three-dimensional", "raised_atoms": 1, "distances_between_neighbours_ang": [2.5, 2.53, 2.54, 2.57, 2.62], "each_atom's_nearest_in_the_slab_ang": ["O 2.03", "O 2.01", "O 3.72", "O 2.05"], "heights_over_the_clean_slab's_highest_atom_but_H_ang": [1.19, 0.97, 2.46, 1.04], "largest_move_of_a_slab_atom_but_H_ang": 0.24, "bader_charge_e": 0.73, "atoms'_Hirshfeld_moments_muB": [0.0, 0.0, 0.0, 0.0], "moment_of_the_cell_muB": 3.5, "work_function_eV": 4.87, "binding_within_the_cluster_lifted_off_and_frozen_eV": 7.18, "binding_of_that_frozen_cluster_to_the_slab_eV": 5.58, "distance_to_its_periodic_image_ang": 7.3, "atoms_from_its_middle_ang": ["Pd 1.31 0.46 -0.22", "Pd 0.33 -1.95 -0.45", "Pd -0.79 -0.30 1.04", "Pd -0.85 1.79 -0.37"], "nearest_slab_atoms_ang": ["O -0.91 -3.33 -1.23", "O 2.49 1.68 -1.35", "O -0.08 3.43 -1.33", "O 1.46 -2.65 -2.57", "Ru 0.83 -0.75 -2.64", "Ru -1.73 0.98 -2.68", "O 0.24 1.11 -2.79", "O -1.15 -0.87 -2.62", "O -2.38 2.85 -2.61", "O 2.81 -0.68 -2.60", "Ru 0.31 -4.26 -2.50", "Ru 1.31 2.71 -2.56", "Ru -2.20 -2.51 -2.51"]}}, "lone_adatom": {"binding_against_the_free_atom_eV": {"PBEsol": 2.5, "r²SCAN+rVV10": 2.61, "RPBE": 1.62}, "in_PBEsol": {"each_atom's_nearest_in_the_slab_ang": ["O 2.02"], "heights_over_the_clean_slab's_highest_atom_but_H_ang": [1.05], "largest_move_of_a_slab_atom_but_H_ang": 0.26, "bader_charge_e": 0.31, "atoms'_Hirshfeld_moments_muB": [0.0], "moment_of_the_cell_muB": 4.6, "work_function_eV": 5.0}}, "free_atom's_unpaired_electrons": {"PBEsol": 0.0, "r²SCAN+rVV10": 0.0, "RPBE": 0.0}, "bulk_metal_cohesive_energy_eV": {"PBEsol": 4.44, "r²SCAN+rVV10": 4.44, "RPBE": 3.09}, "clean_slab_in_PBEsol": {"work_function_eV": 5.39}, "other_runs": "Those of the lone adatom, the clean slab and the other references are in this pair's record of two atoms, and each smaller cluster's in its own.", "notes_on_the_results": {"doubts": ["The clean slab is magnetic in PBEsol, r²SCAN+rVV10 and RPBE, which may be an artefact, and the energies there include whatever of that magnetism the metal quenches."]}, "run_times": ["relaxations with a learned potential, and not DFT, 5 runs (112 atoms): 1 to 26 s each on one shared H100.", "search for a cluster's structures on the learned potential PET-MAD-S v1.6.0 (112 atoms): 804 s on 8 vCPUs (AMD EPYC).", "search for a cluster's structures on the learned potential PET-OMat-S v1.0.0 (112 atoms): 503 s on 8 vCPUs (AMD EPYC).", "PBEsol points of a first look at a cluster, in the DFT code, 7 runs (112 atoms): 14 to 27 s each on one H100.", "PBEsol points of a first look at a cluster (first steps chosen on PET-MAD-S v1.6.0, corrected to them), in the DFT code, 2 runs (112 atoms): 23 to 31 s each on one H100.", "PBEsol points of a first look at a cluster (first steps chosen on PET-OMat-S v1.0.0, corrected to them), in the DFT code, 3 runs (112 atoms): 27 to 84 s each on one H100.", "PBEsol points that relax a cluster, in the DFT code, 2 runs (112 atoms): 16 to 21 s each on one H100.", "PBEsol points that relax a cluster (first steps chosen on PET-OMat-S v1.0.0, corrected to them), in the DFT code (112 atoms): 19 s on one H100.", "PBEsol points that relax a cluster, with the search for lower states, in the DFT code, 2 runs (112 atoms): 67 to 79 s each on one H100.", "PBEsol points that relax a cluster, with the search for lower states (first steps chosen on PET-OMat-S v1.0.0, corrected to them), in the DFT code (112 atoms): 89 s on one H100.", "r²SCAN+rVV10 points that relax a cluster, with the search for lower states, in the DFT code, 2 runs (112 atoms): 89 to 94 s each on one H100.", "RPBE points that relax a cluster, with the search for lower states, in the DFT code, 2 runs (112 atoms): 98 to 157 s each on one H100.", "PBEsol single points of a cluster lifted off its slab, with the search for lower states, in the DFT code, 2 runs (4 atoms): 10 to 11 s each on one H100."]}